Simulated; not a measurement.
{"material": "I4/mmm Pa(110) on I-42d ZnSiAs₂(101)", "family": "metals on semiconductors and insulators", "design": {"substrate": "ZnSiAs2", "film": "Pa", "fit": 1}, "method": "One abrupt interface between two stoichiometric slabs in vacuum, at 0 K, with the film strained to the substrate. Indices are on the axes of each space group's standard setting. Each crystal was relaxed beforehand in r²SCAN+rVV10 in VASP. The learned potential PET-MAD ranked its faces and endings, and with D3 chose the arrangement, and but for magnetic metals and some other magnets set the film's thinning and inner displacements and each slab's far face, which DFT holds as they are. r²SCAN+rVV10 in our DFT code (PAW, 480 eV, dipole correction) relaxed up to 6 Å on each side of the interface, and the same atoms of each slab alone, for up to three pairs of endings. The values are those of the pair with the highest work of separation less the cost of its two cuts, which is the potential's less what the bare slabs gain in DFT. Band edges are those of the unstrained bulk crystals in HSE06, plus any spin–orbit shift from r²SCAN in VASP, lined up by the atoms' potentials in each slab's middle, and followed to the interface along any field there.", "check_against_measurements": {"summary": "The barriers were compared with published measurements on 249 pairs, whatever face was measured and with a pair's two barriers related by its measured gap, and were 0.45 eV off for electrons and 0.53 for holes (root mean square), with the largest misses on wide gaps. Their differences between two substrates under one metal beat predicting none, though for electrons only narrowly without the gaps of over 5 eV, but those between two metals on one substrate didn't: they were 0.44 eV off against 0.38, though 70% of those measured at 0.2 eV or more had the right sign. The works were compared with those of 62 pairs, mostly from liquid drops on ceramics or glass and then raised by 28% (the median by which the solid metals' calculated surface energies exceed their liquids' measured surface tensions), and were 0.76 J/m² too high on average, most of all on nitrides, SiC and diamond, and their differences were worse than predicting none (1.04 against 0.54 J/m²). The dipole is unchecked. Where two metals' barriers were calculated to differ by 0.65 eV or more, the measured difference was typically a third of that, so a ranking of metals is the calculation's, and may not hold in real contacts. The 25 electron barriers that were calculated at 0.6 eV or less, with 1.5 eV or more for holes, were 0.5 eV too low on average. About a fifth of the library was added after this comparison: most of its magnets, ordered alloys and semimetals, every crystal of over 24 atoms, and those with Pr, Nd or a noble gas. Eleven electron barriers with those metals, seven of them Cr's, were then 0.77 eV off, or 0.43 without Cr on BN, which was 2.2 eV too low. Three more were stopped unfinished.", "properties": {"electron barrier": {"bar": "missed, with an error in a change of substrate of 0.63 eV, against a bar of 0.40 and 1.31 for predicting no change", "least_change_taken_as_resolved": "0.65 eV"}, "hole barrier": {"bar": "missed, with an error in a change of substrate of 0.80 eV, against a bar of 0.40 and 1.71 for predicting no change", "least_change_taken_as_resolved": "0.8 eV"}}, "failed": {"a barrier's change between two metals on one substrate": "an error of 0.44 eV, against a bar of 0.40 and 0.38 for predicting no change", "work of separation": "an error in a change of 1.04 J/m², against a bar of 0.45 and 0.54 for predicting no change"}}, "known_limit": "Against measurements of liquid metals on crystals with a gap, this method's works of separation did worse than predicting no change. They are those of ideal, clean faces, and can be many times the measured ones, above all on diamond, SiC and nitrides. Our DFT code often warns that a k-mesh, which is shifted off Γ, lacks the crystal's symmetry. For 107 bulk crystals with that warning, the HSE06 gaps were within 0.1 eV of VASP's. Its effect on the slabs is untested.", "warnings": ["Nothing tests how far the two crystals would react in time, or whether this interface could be grown. Other faces, endings or oxygen contents can give very different values."], "caution": "Some of these results are doubtful; see the notes after them.", "substrate": {"formula": "ZnSiAs2", "space_group": "I-42d", "lattice_lengths_A": [5.592, 5.592, 10.902], "face": "(101)", "cells_in_the_ending": 2, "outer_planes_before_relaxing": "Zn, As at 0.6 Å, Zn at 1.2 Å, As₂ at 1.9 Å", "on_the_relaxed_bare_face": "each element's outermost atom lies at a depth of 0.0 Å for As, 0.5 Å for Zn and 2.0 Å for Si", "hse06_gap_eV": 1.69, "r2scan_rvv10_gap_without_spin_orbit_coupling_eV": 1.37, "spin_orbit_coupling_included": true, "bare_ionisation_energy_eV": 5.19, "bare_electron_affinity_eV": 3.5}, "film": {"formula": "Pa", "space_group": "I4/mmm", "lattice_lengths_A": [3.911, 3.911, 3.18], "face": "(110)", "cells_in_the_ending": 1, "outer_planes_before_relaxing": "Pa, Pa at 2.8 Å", "note": "The lattice lengths are the unstrained crystal's, and the bare levels the strained film's.", "bare_work_function_eV": 3.74}, "fit": "8 cells of Pa(110) on 2 of ZnSiAs₂(101), with [1-10] along [010], in 68.5 Å² and 120 atoms; the film is strained by +1.1% and −3.7% in the plane and +1.9% along its normal", "values": {"electron_barrier_eV": 0.84, "hole_barrier_eV": 0.85, "work_of_separation_J_per_m2": 1.55, "shortest_distance_across_A": 2.86, "interface_dipole_eV": -0.59}, "standard_errors": {}, "definitions": {"electron_barrier_eV": "The substrate's conduction edge less the Fermi level.", "hole_barrier_eV": "The Fermi level less the substrate's valence edge.", "work_of_separation_J_per_m2": "The energy to part the interface into two relaxed slabs, with the film still strained.", "shortest_distance_across_A": "The shortest distance between an atom of the substrate and one of the film.", "interface_dipole_eV": "How far joining raises the film's levels against the substrate's, from where a common vacuum level puts them."}, "search": ["the learned potential PET-MAD, with D3's dispersion, relaxed 32 placings, and has a work of separation of 2.23 J/m² for this one", "ZnSiAs₂(101) is made neutral by a partly filled outer plane, and ends, before relaxing and in 2 cells of its face, in Zn, As at 0.6 Å, Zn at 1.2 Å, As₂ at 1.9 Å"], "other_endings": [], "bonding": "shortest distance across 2.86 Å (Pa–As, the film's atom first); contacts within 1.17 times their covalent radii and 0.7 Å of both atoms' shortest: Pa–As 16.1 per nm² at 2.86–3.49 Å, Pa–Zn 10.2 per nm² at 2.89–3.47 Å, Pa–Si 4.4 per nm² at 2.98–3.38 Å", "structure": {"cell_A": [[5.592, 0.0, 0.0], [0.0, 12.252, 0.0], [0.0, 0.0, 51.2]], "symbols": "Zn As Zn As As Si Si As As Si Si As As Zn Zn As As Zn Zn As As Si Si As As Si Si As As Zn Zn As As Zn Zn As As Si Si As As Si Si As As Zn Zn As As Zn Zn As As Si Si As As Si Si As As Zn Zn As As Zn Zn As As Si Si As As Si Si As As Zn As Zn Pa Pa Pa Pa Pa Pa Pa Pa Pa Pa Pa Pa Pa Pa Pa Pa Pa Pa Pa Pa Pa Pa Pa Pa Pa Pa Pa Pa Pa Pa Pa Pa Pa Pa Pa Pa Pa Pa Pa Pa", "substrate_atoms": 80, "positions_from_the_learned_potential_A": [[0.09, 0.06, 7.25], [1.81, 1.49, 6.73], [0.43, 3.08, 7.96], [4.02, 11.01, 8.22], [1.57, 5.23, 8.13], [2.78, 0.74, 8.74], [0.32, 6.82, 9.27], [1.38, 8.84, 9.18], [4.14, 2.59, 9.42], [5.56, 10.58, 10.01], [2.82, 4.46, 9.99], [1.4, 0.14, 10.6], [4.14, 6.33, 10.64], [0.02, 2.03, 11.28], [2.72, 8.25, 11.21], [4.25, 10.02, 11.9], [1.48, 3.9, 11.87], [2.8, 11.87, 12.51], [5.59, 5.75, 12.51], [4.19, 1.5, 13.19], [1.4, 7.63, 13.19], [2.8, 3.32, 13.75], [5.59, 9.45, 13.75], [1.33, 11.3, 14.37], [4.12, 5.17, 14.37], [5.59, 0.9, 14.99], [2.8, 7.02, 14.99], [1.4, 2.71, 15.55], [4.19, 8.84, 15.55], [5.59, 4.6, 16.24], [2.8, 10.72, 16.24], [4.26, 0.32, 16.86], [1.47, 6.45, 16.86], [2.8, 2.17, 17.48], [5.59, 8.3, 17.48], [4.19, 4.05, 18.17], [1.4, 10.18, 18.17], [2.8, 5.87, 18.73], [5.59, 12.0, 18.73], [1.33, 1.6, 19.35], [4.12, 7.72, 19.35], [5.59, 3.45, 19.97], [2.8, 9.57, 19.97], [1.4, 5.27, 20.53], [4.19, 11.39, 20.53], [5.59, 7.15, 21.21], [2.8, 1.02, 21.21], [4.26, 2.87, 21.84], [1.47, 9.0, 21.84], [2.8, 4.72, 22.46], [5.59, 10.85, 22.46], [4.19, 6.61, 23.14], [1.4, 0.48, 23.14], [2.8, 8.42, 23.7], [5.59, 2.3, 23.7], [1.33, 4.15, 24.32], [4.12, 10.27, 24.32], [5.59, 6.0, 24.95], [2.8, 12.13, 24.95], [1.4, 7.82, 25.5], [4.19, 1.69, 25.5], [0.08, 9.76, 26.12], [2.75, 3.52, 26.18], [4.25, 5.36, 26.76], [1.47, 11.62, 26.86], [2.91, 7.27, 27.29], [5.5, 1.14, 27.56], [4.15, 9.24, 27.93], [1.42, 2.96, 28.17], [2.82, 11.03, 28.72], [0.02, 4.8, 28.58], [1.34, 6.69, 29.03], [4.16, 0.52, 29.67], [5.52, 8.53, 29.64], [2.69, 2.47, 30.19], [1.41, 10.22, 30.46], [4.31, 4.23, 30.46], [2.13, 5.31, 31.01], [4.43, 7.76, 31.54], [1.92, 7.76, 31.31], [5.08, 5.5, 44.47], [5.07, 7.03, 41.71], [5.07, 5.51, 38.92], [5.06, 7.49, 36.1], [2.89, 3.64, 33.31], [2.28, 7.03, 44.47], [2.28, 8.56, 41.71], [2.28, 7.04, 38.92], [2.27, 9.0, 36.31], [5.56, 5.53, 33.08], [5.08, 8.56, 44.47], [5.07, 10.09, 41.71], [5.07, 8.57, 38.92], [4.77, 10.87, 36.21], [2.97, 6.81, 33.89], [2.28, 10.09, 44.47], [2.28, 11.63, 41.71], [2.28, 10.1, 38.92], [1.76, 11.9, 35.79], [0.41, 9.07, 33.64], [5.08, 11.62, 44.47], [5.07, 0.9, 41.71], [5.07, 11.63, 38.92], [4.7, 1.45, 35.75], [3.14, 10.04, 32.98], [2.28, 0.9, 44.47], [2.28, 2.44, 41.71], [2.28, 0.91, 38.92], [1.89, 2.62, 35.78], [5.57, 11.84, 32.43], [5.08, 2.43, 44.47], [5.07, 3.97, 41.71], [5.07, 2.45, 38.92], [4.76, 4.39, 36.2], [3.01, 0.74, 32.58], [2.28, 3.97, 44.47], [2.28, 5.5, 41.71], [2.28, 3.98, 38.92], [1.99, 5.73, 36.25], [0.34, 2.56, 32.37]], "relaxed_positions_A": [[0.09, 0.06, 7.25], [1.81, 1.49, 6.73], [0.43, 3.08, 7.96], [4.02, 11.01, 8.22], [1.57, 5.23, 8.13], [2.78, 0.74, 8.74], [0.32, 6.82, 9.27], [1.38, 8.84, 9.18], [4.14, 2.59, 9.42], [5.56, 10.58, 10.01], [2.82, 4.46, 9.99], [1.4, 0.14, 10.6], [4.14, 6.33, 10.64], [0.02, 2.03, 11.28], [2.72, 8.25, 11.21], [4.25, 10.02, 11.9], [1.48, 3.9, 11.87], [2.8, 11.87, 12.51], [5.59, 5.75, 12.51], [4.19, 1.5, 13.19], [1.4, 7.63, 13.19], [2.8, 3.32, 13.75], [5.59, 9.45, 13.75], [1.33, 11.3, 14.37], [4.12, 5.17, 14.37], [5.59, 0.9, 14.99], [2.8, 7.02, 14.99], [1.4, 2.71, 15.55], [4.19, 8.84, 15.55], [5.59, 4.6, 16.24], [2.8, 10.72, 16.24], [4.26, 0.32, 16.86], [1.47, 6.45, 16.86], [2.8, 2.17, 17.48], [5.59, 8.3, 17.48], [4.19, 4.05, 18.17], [1.4, 10.18, 18.17], [2.8, 5.87, 18.73], [5.59, 12.0, 18.73], [1.33, 1.6, 19.35], [4.12, 7.72, 19.35], [5.59, 3.45, 19.97], [2.8, 9.57, 19.97], [1.4, 5.27, 20.53], [4.19, 11.39, 20.53], [5.59, 7.15, 21.21], [2.8, 1.02, 21.21], [4.26, 2.87, 21.84], [1.47, 9.0, 21.84], [2.8, 4.72, 22.46], [5.59, 10.85, 22.46], [4.19, 6.61, 23.14], [1.4, 0.48, 23.14], [2.8, 8.42, 23.7], [5.59, 2.3, 23.7], [1.33, 4.15, 24.32], [4.12, 10.27, 24.32], [5.59, 6.0, 24.95], [2.8, 12.13, 24.95], [1.4, 7.82, 25.5], [4.19, 1.69, 25.5], [0.1, 9.79, 26.12], [2.74, 3.51, 26.2], [4.25, 5.34, 26.76], [1.48, 11.65, 26.87], [2.92, 7.27, 27.3], [5.48, 1.16, 27.64], [4.12, 9.27, 27.9], [1.46, 2.95, 28.22], [2.82, 11.06, 28.74], [0.03, 4.78, 28.58], [1.31, 6.7, 29.0], [4.16, 0.52, 29.78], [5.52, 8.56, 29.58], [2.67, 2.45, 30.3], [1.35, 10.28, 30.44], [4.39, 4.17, 30.5], [2.31, 5.49, 30.95], [4.41, 7.81, 31.46], [1.86, 7.93, 31.31], [4.89, 5.81, 44.45], [4.88, 7.34, 41.69], [4.89, 5.82, 38.9], [4.88, 7.34, 36.26], [2.91, 3.88, 33.28], [2.09, 7.34, 44.45], [2.09, 8.87, 41.69], [2.09, 7.35, 38.9], [2.09, 8.98, 36.29], [5.74, 5.5, 33.1], [4.89, 8.87, 44.45], [4.88, 10.4, 41.69], [4.89, 8.88, 38.9], [4.78, 10.52, 36.13], [2.97, 6.97, 33.81], [2.09, 10.4, 44.45], [2.09, 11.93, 41.69], [2.09, 10.41, 38.9], [1.98, 11.99, 35.91], [0.27, 8.76, 33.73], [4.89, 11.93, 44.45], [4.88, 1.21, 41.69], [4.89, 11.94, 38.9], [4.76, 1.22, 35.88], [2.98, 10.16, 33.11], [2.09, 1.21, 44.45], [2.09, 2.74, 41.69], [2.09, 1.22, 38.9], [1.91, 2.77, 36.01], [5.74, 11.72, 32.7], [4.89, 2.74, 44.45], [4.88, 4.28, 41.69], [4.89, 2.75, 38.9], [4.78, 4.28, 35.98], [2.94, 0.92, 32.83], [2.09, 4.27, 44.45], [2.09, 5.81, 41.69], [2.09, 4.29, 38.9], [1.93, 5.84, 36.19], [0.19, 2.47, 32.6]], "largest_force_eV_per_A": 0.526}, "notes_on_the_results": {"warnings": ["ZnSiAs₂'s bare levels, and so the dipole, are those of its partly filled plane, and may be far from a real surface's. So may the line-up, where the crystals hardly bond.", "The joined cell has rearranged, moving an atom of Zn in ZnSiAs₂ by 2.4 Å, and another search could end elsewhere.", "Relaxation hadn't settled in the joined cell (0.53 eV/Å)."]}, "run_times": ["structure search with the learned potential PET-MAD and D3 (120 atoms): 240 s on 16 vCPUs (AMD EPYC).", "r²SCAN+rVV10 potentials and edges of a bulk crystal in our DFT code (8 atoms): 8 s on 16 vCPUs (AMD EPYC).", "HSE06 band edges of a bulk crystal in our DFT code (8 atoms): 18 s on 16 vCPUs (Intel Xeon).", "r²SCAN+rVV10 relaxation of a slab in our DFT code, 4 runs (40 to 120 atoms): 2,599 to 10,546 s each on 16 vCPUs (Intel Xeon).", "r²SCAN+rVV10 single point of a slab in our DFT code (120 atoms): 1,167 s on 60 vCPUs (AMD EPYC).", "r²SCAN+rVV10 relaxation of a slab in our DFT code (80 atoms): 216 s on 16 vCPUs (Intel Xeon).", "r²SCAN+rVV10 single point of a slab in our DFT code (80 atoms): 320 s on 16 vCPUs (Intel Xeon).", "r²SCAN+rVV10 single point of a slab in our DFT code (40 atoms): 547 s on 16 vCPUs (AMD EPYC)."]}